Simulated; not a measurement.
{"series": "Selective deposition: Hf(OtBu)₄ [tetrakis(tert-butoxo)hafnium] on a layer of EtOH [ethanol] on each surface", "what_changes": "the surface", "about": "These values are gathered from the members' own records, and the series may have further members that aren't given here. A pair of members is compared in the methods that have both. The methods disagree on it if two put it in opposite orders, each by more than any stated margin, and it's otherwise too close to tell if one is within that margin. Signs are counted likewise. A percentage is null where the mean size is within the margin. Agreement between methods doesn't show that they're right.", "quantities": [{"quantity": "the whole precursor's adsorption energy on the full layer, in eV", "methods_and_checks": ["Plane-wave PAW DFT on slabs in the DFT code. Learned potentials proposed the structures, r²SCAN+rVV10 converged them, and any other method is a single point on those. Energies have no zero-point terms. Each member has the fastest of its searched reactions, by transition-state theory at 250 °C and 10 Pa, so the sort can change along the series. A product can fall back until its by-product leaves, or until a further step uses it up, which is assumed to take a second. An H atom that splits off an arriving molecule on a metal is assumed not to return. The layer is one packing in a small periodic cell, on an ideal slab, and a missing molecule repeats in every cell. A real layer has a range of gaps, and boundaries and dirt, and can spread aside to make room. A co-reactant can also change it, as by hydrolysing a silane's remaining ligands. So these numbers don't say whether a real film grows. No barrier in a layer has been checked against a measurement. Forty cases on layers were searched again, from another seed and with twice the effort. In r²SCAN+rVV10, 76 bound states moved by 0.06 eV on average (5% of the binding), and three were lower by 0.2 to 0.9 eV. 126 reactions' tops moved by 0.15 eV (13% of their mean distance from the gas's level): 12 were lower by 0.2 to 1.3 eV, and 14 higher by 0.2 to 1.0. So the fastest rate at 250 °C moved over a hundredfold on 17 of 75 faces. Both searches share their potentials and their rules for sites, and can miss the same path. These are calculated steps on ideal slabs, and no forecast of whether or where a film grows, even where the methods agree. A rule that we built on such steps called 22 of 50 published cases of selective deposition rightly (44%), where always saying “no selectivity” gets 25."], "members": [{"member": "amorphous HfO₂ with 6.7 OH per nm²", "r²SCAN+rVV10": -0.98, "rev-vdW-DF2": -0.92, "optB88-vdW": -1.45, "HSE06-D3(BJ)": -1.1, "ωB97M-V": -1.14}, {"member": "bare Cu(111)", "r²SCAN+rVV10": -0.93, "rev-vdW-DF2": -0.73, "optB88-vdW": -1.24}, {"member": "bare Ru(0001)", "r²SCAN+rVV10": -0.87, "rev-vdW-DF2": -0.73, "optB88-vdW": -1.15}, {"member": "bare W(110)", "r²SCAN+rVV10": -0.79, "rev-vdW-DF2": -0.69, "optB88-vdW": -1.11}], "agreement": {"margin": 0.1, "all methods": {"on_each_member's_sign": {"agree": 4, "disagree": 0}, "on_each_pair's_order": {"agree": 2, "disagree": 0, "too_close_to_tell": 4}}, "rev-vdW-DF2 against r²SCAN+rVV10": {"on_each_member's_sign": {"agree": 4, "disagree": 0}, "on_each_pair's_order": {"agree": 2, "disagree": 0, "too_close_to_tell": 4}, "mean_difference": 0.125, "mean_absolute_difference_as_percent_of_the_mean_size": 14.0, "mean_absolute_difference_in_changes_between_members_as_percent_of_their_mean_size": 73.0}, "optB88-vdW against r²SCAN+rVV10": {"on_each_member's_sign": {"agree": 4, "disagree": 0}, "on_each_pair's_order": {"agree": 3, "disagree": 0, "too_close_to_tell": 3}, "mean_difference": -0.345, "mean_absolute_difference_as_percent_of_the_mean_size": 38.7, "mean_absolute_difference_in_changes_between_members_as_percent_of_their_mean_size": 92.1}}}, {"quantity": "the energy of the fastest reaction's top on the full layer, from the reactants, in eV"}, {"quantity": "the whole precursor's adsorption energy on the layer with one molecule missing, in eV", "methods_and_checks": ["Plane-wave PAW DFT on slabs in the DFT code. Learned potentials proposed the structures, r²SCAN+rVV10 converged them, and any other method is a single point on those. Energies have no zero-point terms. Each member has the fastest of its searched reactions, by transition-state theory at 250 °C and 10 Pa, so the sort can change along the series. A product can fall back until its by-product leaves, or until a further step uses it up, which is assumed to take a second. An H atom that splits off an arriving molecule on a metal is assumed not to return. The layer is one packing in a small periodic cell, on an ideal slab, and a missing molecule repeats in every cell. A real layer has a range of gaps, and boundaries and dirt, and can spread aside to make room. A co-reactant can also change it, as by hydrolysing a silane's remaining ligands. So these numbers don't say whether a real film grows. No barrier in a layer has been checked against a measurement. Forty cases on layers were searched again, from another seed and with twice the effort. In r²SCAN+rVV10, 76 bound states moved by 0.06 eV on average (5% of the binding), and three were lower by 0.2 to 0.9 eV. 126 reactions' tops moved by 0.15 eV (13% of their mean distance from the gas's level): 12 were lower by 0.2 to 1.3 eV, and 14 higher by 0.2 to 1.0. So the fastest rate at 250 °C moved over a hundredfold on 17 of 75 faces. Both searches share their potentials and their rules for sites, and can miss the same path. These are calculated steps on ideal slabs, and no forecast of whether or where a film grows, even where the methods agree. A rule that we built on such steps called 22 of 50 published cases of selective deposition rightly (44%), where always saying “no selectivity” gets 25."], "members": [{"member": "amorphous HfO₂ with 6.7 OH per nm²", "r²SCAN+rVV10": -1.11, "rev-vdW-DF2": -0.95, "optB88-vdW": -1.54, "HSE06-D3(BJ)": -1.17, "ωB97M-V": -1.28}, {"member": "bare Cu(111)", "r²SCAN+rVV10": -0.97, "rev-vdW-DF2": -0.77, "optB88-vdW": -1.24}, {"member": "bare Ru(0001)", "r²SCAN+rVV10": -0.91, "rev-vdW-DF2": -0.75, "optB88-vdW": -1.18}, {"member": "bare W(110)", "r²SCAN+rVV10": -0.94, "rev-vdW-DF2": -0.79, "optB88-vdW": -1.2}], "agreement": {"margin": 0.1, "all methods": {"on_each_member's_sign": {"agree": 4, "disagree": 0}, "on_each_pair's_order": {"agree": 3, "disagree": 0, "too_close_to_tell": 3}}, "rev-vdW-DF2 against r²SCAN+rVV10": {"on_each_member's_sign": {"agree": 4, "disagree": 0}, "on_each_pair's_order": {"agree": 3, "disagree": 0, "too_close_to_tell": 3}, "mean_difference": 0.168, "mean_absolute_difference_as_percent_of_the_mean_size": 17.0, "mean_absolute_difference_in_changes_between_members_as_percent_of_their_mean_size": 23.8}, "optB88-vdW against r²SCAN+rVV10": {"on_each_member's_sign": {"agree": 4, "disagree": 0}, "on_each_pair's_order": {"agree": 3, "disagree": 0, "too_close_to_tell": 3}, "mean_difference": -0.307, "mean_absolute_difference_as_percent_of_the_mean_size": 31.3, "mean_absolute_difference_in_changes_between_members_as_percent_of_their_mean_size": 81.0}}}, {"quantity": "the energy of the fastest reaction's top on the layer with one molecule missing, from the reactants, in eV"}]}